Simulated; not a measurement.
{"material": "R-3 ZnTiO₃(10-14) on I4/mmm Ba₂HfS₄(001)", "family": "junctions of semiconductors and insulators", "design": {"substrate": "Ba2HfS4", "film": "ZnTiO3", "fit": 1}, "method": "One abrupt interface between two stoichiometric slabs in vacuum, at 0 K, with the film strained to the substrate. Indices are on the axes of each space group's standard setting. Each crystal was relaxed beforehand in r²SCAN+rVV10 in VASP. The learned potential PET-MAD ranked its faces and endings, and with D3 chose the arrangement, and but for magnetic metals and some other magnets set the film's thinning and inner displacements and each slab's far face, which DFT holds as they are. r²SCAN+rVV10 in our DFT code (PAW, 480 eV, dipole correction) relaxed up to 6 Å on each side of the interface, and the same atoms of each slab alone, for up to three pairs of endings. The values are those of the pair with the highest work of separation less the cost of its two cuts, which is the potential's less what the bare slabs gain in DFT. Band edges are those of the unstrained bulk crystals in HSE06, plus any spin–orbit shift from r²SCAN in VASP, lined up by the atoms' potentials in each slab's middle, and followed to the interface along any field there.", "check_against_measurements": {"summary": "The valence offsets were compared with published measurements on 103 pairs, whatever face was measured, and the conduction offsets on 40, many of them derived from measured gaps. They were 0.91 and 0.93 eV off (root mean square). Half of the valence offsets were within 0.38 eV, but 19 missed by over 1 eV, and the worst by 3.9 eV. Sorted afterwards, those with a face that is said to be made neutral by a partly filled plane, or with a warning of a field, did no better than predicting no change, and those with a gap of over 6 eV were about 1.2 eV off. The work and the dipole are unchecked. About a fifth of the library was added after this comparison: most of its magnets, ordered alloys and semimetals, every crystal of over 24 atoms, and those with Pr, Nd or a noble gas.", "properties": {"valence offset": {"bar": "missed, with a mean error in a change of 0.92 eV, against a bar of 0.35 and 1.76 for predicting no change", "least_change_taken_as_resolved": "0.95 eV"}, "conduction offset": {"bar": "missed, with a mean error in a change of 0.70 eV, against a bar of 0.35 and 1.42 for predicting no change", "least_change_taken_as_resolved": "0.95 eV"}}}, "known_limit": "Our DFT code often warns that a k-mesh, which is shifted off Γ, lacks the crystal's symmetry. For 107 bulk crystals with that warning, the HSE06 gaps were within 0.1 eV of VASP's. Its effect on the slabs is untested.", "warnings": ["Nothing tests how far the two crystals would react in time, or whether this interface could be grown. Other faces, endings or oxygen contents can give very different values."], "caution": "Some of these results are doubtful; see the notes after them.", "substrate": {"formula": "Ba2HfS4", "space_group": "I4/mmm", "lattice_lengths_A": [4.922, 4.922, 15.737], "face": "(001)", "cells_in_the_ending": 1, "outer_planes_before_relaxing": "S, Ba at 0.3 Å, HfS₂ at 2.6 Å", "on_the_relaxed_bare_face": "each element's outermost atom lies at a depth of 0.0 Å for S, 0.4 Å for Ba and 2.5 Å for Hf", "hse06_gap_eV": 1.62, "r2scan_rvv10_gap_without_spin_orbit_coupling_eV": 1.15, "spin_orbit_coupling_included": true, "bare_ionisation_energy_eV": 4.9, "bare_electron_affinity_eV": 3.28}, "film": {"formula": "ZnTiO3", "space_group": "R-3", "lattice_lengths_A": [5.069, 5.069, 13.822], "face": "(10-14)", "cells_in_the_ending": 1, "outer_planes_before_relaxing": "O, O₂ at 0.7 Å, ZnTi at 1.1 Å, ZnTi at 1.5 Å (the cut goes through a plane of O₂, and leaves it partly filled, with O)", "on_the_relaxed_bare_face": "each element's outermost atom lies at a depth of 0.0 Å for O, 1.0 Å for Ti and 1.1 Å for Zn", "note": "The lattice lengths are the unstrained crystal's, and the bare levels the strained film's.", "hse06_gap_eV": 4.76, "r2scan_rvv10_gap_without_spin_orbit_coupling_eV": 3.45, "spin_orbit_coupling_included": true, "bare_ionisation_energy_eV": 8.39, "bare_electron_affinity_eV": 3.63}, "fit": "2 cells of ZnTiO₃(10-14) on 3 of Ba₂HfS₄(001), with [1-210] along [010], in 72.7 Å² and 203 atoms; the film is strained by −0.9% and −2.9% in the plane and +1.9% along its normal", "values": {"valence_offset_eV": -2.02, "conduction_offset_eV": 1.11, "work_of_separation_J_per_m2": 0.75, "shortest_distance_across_A": 2.38, "interface_dipole_eV": 1.47, "alignment": "straddling (type I), with the lower conduction edge in Ba₂HfS₄ and the higher valence edge in Ba₂HfS₄"}, "standard_errors": {}, "definitions": {"valence_offset_eV": "The film's valence edge less the substrate's.", "conduction_offset_eV": "The film's conduction edge less the substrate's.", "work_of_separation_J_per_m2": "The energy to part the interface into two relaxed slabs, with the film still strained.", "shortest_distance_across_A": "The shortest distance between an atom of the substrate and one of the film.", "interface_dipole_eV": "How far joining raises the film's levels against the substrate's, from where a common vacuum level puts them."}, "search": ["the learned potential PET-MAD, with D3's dispersion, relaxed 32 placings, and has a work of separation of 0.80 J/m² for this one", "Ba₂HfS₄ ends, before relaxing and in one cell of its face, in S, Ba at 0.3 Å, HfS₂ at 2.6 Å", "ZnTiO₃ ends, before relaxing and in one cell of its face, in O, O₂ at 0.7 Å, ZnTi at 1.1 Å, ZnTi at 1.5 Å (the cut goes through a plane of O₂, and leaves it partly filled, with O)"], "other_endings": [], "bonding": "shortest distance across 2.38 Å (Zn–S, the film's atom first); contacts within 1.17 times their covalent radii and 0.7 Å of both atoms' shortest: Zn–S 1.4 per nm² at 2.38 Å, O–Ba 4.1 per nm² at 2.46–2.75 Å, Ti–S 1.4 per nm² at 2.62 Å", "structure": {"cell_A": [[4.922, 0.0, 0.0], [0.0, 14.766, 0.0], [0.0, 0.0, 56.0]], "symbols": "S Ba Hf S S Ba S S Ba Hf S S Ba S S Ba Hf S S Ba S S Ba Hf S S Ba S S Ba Hf S S Ba S S Ba Hf S S Ba S S Ba Hf S S Ba S S Ba Hf S S Ba S S Ba Hf S S Ba S O O O Ti Zn Zn Ti O O O O O O Ti Zn Zn Ti O O O O O O Ti Zn Zn Ti O O O O O O Ti Zn Zn Ti O O O O O O Ti Zn Zn Ti O O O O O O Ti Zn Zn Ti O O O O O O Ti Zn Zn Ti O O O O O O Ti Zn Zn Ti O O O O O O Ti Zn Zn Ti O O O O O O Ti Zn Zn Ti O O O O O O Ti Zn Zn Ti O O O O O O Ti Zn Zn Ti O O O O O O Ti Zn Zn Ti O O O O O O Ti Zn Zn Ti O O O", "substrate_atoms": 63, "positions_from_the_learned_potential_A": [[4.92, 4.92, 7.19], [2.46, 2.46, 7.61], [0.0, 4.92, 9.71], [2.46, 4.92, 9.75], [0.0, 2.46, 9.75], [2.46, 2.46, 11.98], [4.92, 4.92, 12.3], [2.46, 2.46, 15.06], [4.92, 4.92, 15.38], [2.46, 2.46, 17.61], [4.92, 2.46, 17.61], [2.46, 4.92, 17.61], [0.0, 0.0, 19.85], [2.46, 2.46, 20.17], [4.92, 4.92, 22.93], [2.46, 2.46, 23.24], [0.0, 14.74, 25.52], [2.45, 14.72, 25.38], [0.06, 2.48, 25.48], [2.55, 2.36, 27.52], [4.72, 0.05, 28.0], [4.92, 9.84, 7.19], [2.46, 7.38, 7.61], [0.0, 9.84, 9.71], [2.46, 9.84, 9.75], [0.0, 7.38, 9.75], [2.46, 7.38, 11.98], [4.92, 9.84, 12.3], [2.46, 7.38, 15.06], [4.92, 9.84, 15.38], [2.46, 7.38, 17.61], [4.92, 7.38, 17.61], [2.46, 9.84, 17.61], [0.0, 4.92, 19.85], [2.46, 7.38, 20.17], [4.92, 9.84, 22.93], [2.46, 7.38, 23.24], [0.03, 4.97, 25.52], [2.49, 4.91, 25.52], [0.03, 7.38, 25.26], [2.38, 7.44, 27.66], [4.91, 5.32, 28.08], [4.92, 14.76, 7.19], [2.46, 12.3, 7.61], [0.0, 14.76, 9.71], [2.46, 14.76, 9.75], [0.0, 12.3, 9.75], [2.46, 12.31, 11.98], [4.92, 14.77, 12.3], [2.46, 12.31, 15.06], [4.92, 14.77, 15.38], [2.46, 12.31, 17.61], [4.92, 12.31, 17.61], [2.46, 14.77, 17.61], [0.0, 9.84, 19.85], [2.46, 12.31, 20.17], [4.92, 14.77, 22.93], [2.46, 12.31, 23.24], [0.01, 9.81, 25.48], [2.46, 9.89, 25.46], [0.06, 12.28, 25.6], [2.65, 12.2, 27.8], [4.79, 9.5, 27.96], [1.38, 8.32, 48.81], [2.25, 3.64, 48.15], [3.64, 7.24, 48.12], [2.69, 1.85, 47.85], [2.83, 5.54, 47.66], [0.52, 3.88, 47.22], [0.33, 7.72, 47.47], [4.47, 2.2, 47.27], [1.01, 5.94, 47.06], [1.89, 1.32, 46.3], [3.82, 4.83, 46.08], [4.64, 7.52, 45.4], [1.23, 3.89, 45.28], [0.4, 5.83, 45.08], [0.43, 2.08, 44.97], [2.85, 7.96, 44.68], [2.89, 4.28, 44.56], [2.06, 6.17, 44.33], [3.58, 2.58, 44.25], [4.41, 5.23, 43.54], [1.38, 1.43, 43.33], [2.21, 4.06, 42.63], [3.72, 7.87, 42.58], [2.89, 2.36, 42.3], [2.92, 6.09, 42.23], [0.42, 4.52, 41.88], [0.45, 8.24, 41.81], [4.54, 2.73, 41.53], [1.13, 6.54, 41.48], [1.96, 1.79, 40.78], [3.84, 5.39, 40.56], [4.67, 8.02, 39.86], [1.26, 4.45, 39.81], [0.43, 6.33, 39.53], [0.46, 2.67, 39.46], [2.88, 1.1, 39.11], [2.91, 4.82, 39.04], [2.08, 6.7, 38.76], [3.59, 3.13, 38.71], [4.42, 5.76, 38.01], [1.38, 1.97, 37.8], [2.21, 4.6, 37.09], [3.72, 1.03, 37.04], [2.89, 2.91, 36.76], [2.92, 6.63, 36.69], [0.42, 5.06, 36.34], [0.45, 1.4, 36.27], [4.54, 3.28, 36.0], [1.13, 7.09, 35.95], [1.95, 2.35, 35.26], [3.85, 5.95, 34.97], [4.68, 1.17, 34.34], [1.28, 5.02, 34.21], [0.43, 6.87, 33.93], [0.46, 3.23, 33.95], [2.9, 1.65, 33.66], [2.92, 5.38, 33.46], [2.12, 7.29, 33.23], [3.6, 3.68, 33.21], [4.47, 6.34, 32.37], [1.44, 2.45, 32.39], [2.28, 5.19, 31.44], [3.79, 1.52, 31.5], [2.99, 3.42, 31.26], [2.94, 7.3, 31.35], [0.59, 5.49, 30.44], [0.6, 1.86, 30.87], [4.6, 3.72, 30.57], [1.39, 7.64, 30.21], [1.95, 2.78, 29.88], [1.38, 0.94, 48.81], [2.25, 11.02, 48.15], [3.64, 14.62, 48.12], [2.69, 9.24, 47.85], [2.83, 12.92, 47.66], [0.52, 11.26, 47.22], [0.33, 0.34, 47.47], [4.47, 9.58, 47.27], [1.01, 13.33, 47.06], [1.89, 8.7, 46.3], [3.82, 12.21, 46.08], [4.64, 0.13, 45.4], [1.23, 11.28, 45.28], [0.4, 13.22, 45.08], [0.43, 9.46, 44.97], [2.85, 0.57, 44.68], [2.89, 11.66, 44.56], [2.06, 13.55, 44.33], [3.58, 9.96, 44.25], [4.41, 12.61, 43.54], [1.38, 8.81, 43.33], [2.21, 11.44, 42.63], [3.72, 0.49, 42.58], [2.89, 9.74, 42.3], [2.92, 13.47, 42.23], [0.42, 11.9, 41.88], [0.45, 0.86, 41.81], [4.54, 10.12, 41.53], [1.13, 13.93, 41.48], [1.96, 9.18, 40.78], [3.84, 12.77, 40.56], [4.67, 0.64, 39.86], [1.26, 11.84, 39.81], [0.43, 13.71, 39.53], [0.46, 10.05, 39.46], [2.88, 8.48, 39.11], [2.91, 12.2, 39.04], [2.08, 14.08, 38.76], [3.59, 10.51, 38.71], [4.42, 13.14, 38.01], [1.38, 9.35, 37.8], [2.21, 11.98, 37.09], [3.72, 8.42, 37.04], [2.89, 10.29, 36.76], [2.92, 14.01, 36.69], [0.42, 12.45, 36.34], [0.45, 8.79, 36.27], [4.54, 10.66, 36.0], [1.13, 14.47, 35.95], [1.95, 9.72, 35.24], [3.86, 13.29, 35.06], [4.69, 8.58, 34.27], [1.28, 12.32, 34.25], [0.45, 14.24, 34.06], [0.53, 10.53, 33.8], [2.89, 9.08, 33.63], [2.93, 12.68, 33.54], [2.12, 14.6, 33.36], [3.64, 10.98, 33.17], [4.45, 13.68, 32.54], [1.48, 9.85, 32.12], [2.34, 12.58, 31.57], [3.93, 9.01, 31.16], [3.09, 10.83, 31.16], [2.91, 14.59, 31.44], [0.53, 13.07, 30.95], [0.71, 9.36, 30.44], [4.6, 11.49, 30.37], [1.19, 0.13, 30.6], [2.09, 10.47, 29.68]], "relaxed_positions_A": [[4.92, 4.92, 7.19], [2.46, 2.46, 7.61], [0.0, 4.92, 9.71], [2.46, 4.92, 9.75], [0.0, 2.46, 9.75], [2.46, 2.46, 11.98], [4.92, 4.92, 12.3], [2.46, 2.46, 15.06], [4.92, 4.92, 15.38], [2.46, 2.46, 17.61], [4.92, 2.46, 17.61], [2.46, 4.92, 17.61], [0.0, 0.0, 19.85], [2.46, 2.46, 20.17], [4.92, 4.92, 22.93], [2.46, 2.46, 23.24], [-0.0, 14.74, 25.51], [2.45, 14.73, 25.41], [0.05, 2.48, 25.5], [2.54, 2.37, 27.54], [4.72, 0.04, 28.02], [4.92, 9.84, 7.19], [2.46, 7.38, 7.61], [0.0, 9.84, 9.71], [2.46, 9.84, 9.75], [0.0, 7.38, 9.75], [2.46, 7.38, 11.98], [4.92, 9.84, 12.3], [2.46, 7.38, 15.06], [4.92, 9.84, 15.38], [2.46, 7.38, 17.61], [4.92, 7.38, 17.61], [2.46, 9.84, 17.61], [0.0, 4.92, 19.85], [2.46, 7.38, 20.17], [4.92, 9.84, 22.93], [2.46, 7.38, 23.24], [0.02, 4.96, 25.47], [2.48, 4.92, 25.54], [0.02, 7.38, 25.29], [2.38, 7.46, 27.67], [4.9, 5.32, 28.1], [4.92, 14.76, 7.19], [2.46, 12.3, 7.61], [0.0, 14.76, 9.71], [2.46, 14.76, 9.75], [0.0, 12.3, 9.75], [2.46, 12.31, 11.98], [4.92, 14.77, 12.3], [2.46, 12.31, 15.06], [4.92, 14.77, 15.38], [2.46, 12.31, 17.61], [4.92, 12.31, 17.61], [2.46, 14.77, 17.61], [0.0, 9.84, 19.85], [2.46, 12.31, 20.17], [4.92, 14.77, 22.93], [2.46, 12.31, 23.24], [-0.0, 9.82, 25.47], [2.46, 9.87, 25.47], [0.05, 12.28, 25.6], [2.63, 12.19, 27.82], [4.8, 9.52, 27.98], [1.39, 8.32, 48.84], [2.27, 3.64, 48.18], [3.66, 7.24, 48.15], [2.71, 1.86, 47.89], [2.85, 5.54, 47.69], [0.53, 3.88, 47.25], [0.35, 7.72, 47.5], [4.48, 2.2, 47.3], [1.02, 5.95, 47.09], [1.91, 1.32, 46.33], [3.84, 4.83, 46.11], [4.66, 7.52, 45.44], [1.25, 3.9, 45.31], [0.41, 5.84, 45.11], [0.45, 2.08, 45.0], [2.87, 7.96, 44.71], [2.91, 4.28, 44.59], [2.07, 6.17, 44.37], [3.6, 2.58, 44.28], [4.42, 5.23, 43.57], [1.4, 1.43, 43.36], [2.22, 4.06, 42.66], [3.74, 7.87, 42.61], [2.91, 2.36, 42.33], [2.93, 6.09, 42.26], [0.44, 4.52, 41.91], [0.46, 8.24, 41.84], [4.56, 2.74, 41.56], [1.15, 6.55, 41.51], [1.98, 1.8, 40.81], [3.86, 5.39, 40.6], [4.69, 8.02, 39.89], [1.28, 4.46, 39.84], [0.45, 6.33, 39.56], [0.47, 2.67, 39.49], [2.9, 1.1, 39.14], [2.92, 4.82, 39.07], [2.1, 6.7, 38.8], [3.61, 3.13, 38.75], [4.44, 5.76, 38.04], [1.4, 1.97, 37.83], [2.22, 4.6, 37.13], [3.74, 1.04, 37.07], [2.91, 2.91, 36.79], [2.93, 6.63, 36.72], [0.44, 5.07, 36.38], [0.46, 1.41, 36.31], [4.56, 3.28, 36.03], [1.15, 7.09, 35.98], [1.97, 2.35, 35.29], [3.87, 5.95, 35.01], [4.7, 1.18, 34.38], [1.3, 5.02, 34.25], [0.44, 6.88, 33.96], [0.48, 3.23, 33.98], [2.92, 1.64, 33.68], [2.94, 5.38, 33.49], [2.13, 7.29, 33.26], [3.61, 3.68, 33.23], [4.47, 6.34, 32.43], [1.45, 2.44, 32.42], [2.29, 5.18, 31.47], [3.8, 1.52, 31.56], [3.01, 3.41, 31.28], [2.96, 7.29, 31.38], [0.65, 5.45, 30.38], [0.62, 1.85, 30.9], [4.62, 3.69, 30.59], [1.41, 7.65, 30.23], [1.97, 2.76, 29.91], [1.39, 0.94, 48.84], [2.27, 11.02, 48.18], [3.66, 14.63, 48.15], [2.71, 9.24, 47.89], [2.85, 12.92, 47.69], [0.53, 11.27, 47.25], [0.35, 0.34, 47.5], [4.48, 9.58, 47.3], [1.02, 13.33, 47.09], [1.91, 8.7, 46.33], [3.84, 12.21, 46.11], [4.66, 0.14, 45.44], [1.25, 11.28, 45.31], [0.41, 13.22, 45.11], [0.45, 9.47, 45.0], [2.87, 0.58, 44.71], [2.91, 11.67, 44.59], [2.07, 13.56, 44.37], [3.6, 9.97, 44.28], [4.42, 12.62, 43.57], [1.4, 8.81, 43.36], [2.22, 11.44, 42.66], [3.74, 0.49, 42.61], [2.91, 9.75, 42.33], [2.93, 13.47, 42.26], [0.44, 11.9, 41.91], [0.46, 0.86, 41.84], [4.56, 10.12, 41.56], [1.15, 13.93, 41.51], [1.98, 9.18, 40.81], [3.86, 12.78, 40.6], [4.69, 0.64, 39.89], [1.28, 11.84, 39.84], [0.45, 13.71, 39.56], [0.47, 10.05, 39.49], [2.9, 8.48, 39.14], [2.92, 12.21, 39.07], [2.1, 14.08, 38.8], [3.61, 10.51, 38.75], [4.44, 13.14, 38.04], [1.4, 9.36, 37.83], [2.22, 11.99, 37.13], [3.74, 8.42, 37.07], [2.91, 10.29, 36.79], [2.93, 14.02, 36.72], [0.44, 12.45, 36.38], [0.46, 8.79, 36.31], [4.56, 10.66, 36.03], [1.15, 14.48, 35.98], [1.97, 9.72, 35.28], [3.88, 13.29, 35.09], [4.71, 8.58, 34.31], [1.3, 12.32, 34.29], [0.47, 14.24, 34.08], [0.55, 10.53, 33.81], [2.91, 9.08, 33.65], [2.95, 12.68, 33.57], [2.14, 14.59, 33.39], [3.66, 10.98, 33.2], [4.47, 13.67, 32.58], [1.5, 9.85, 32.14], [2.36, 12.58, 31.6], [3.95, 9.0, 31.2], [3.11, 10.82, 31.18], [2.94, 14.57, 31.44], [0.56, 13.07, 30.97], [0.72, 9.35, 30.45], [4.61, 11.49, 30.4], [1.21, 0.13, 30.63], [2.11, 10.46, 29.71]], "largest_force_eV_per_A": 0.067}, "notes_on_the_results": {"warnings": ["ZnTiO₃'s bare levels, and so the dipole, are those of its partly filled plane, and may be far from a real surface's. So may the line-up, where the crystals hardly bond."]}, "run_times": ["structure search with the learned potential PET-MAD and D3 (203 atoms): 393 s on 16 vCPUs (AMD EPYC).", "r²SCAN+rVV10 potentials and edges of a bulk crystal in our DFT code, 2 runs (7 to 10 atoms): 10 s each on 16 vCPUs (AMD EPYC).", "HSE06 band edges of a bulk crystal in our DFT code, 2 runs (7 to 10 atoms): 9 to 10 s each on 16 vCPUs (AMD EPYC).", "r²SCAN+rVV10 relaxation of a slab in our DFT code, 3 runs (63 to 203 atoms): 105 to 947 s each on 16 vCPUs (Intel Xeon).", "r²SCAN+rVV10 single point of a slab in our DFT code, 3 runs (63 to 203 atoms): 76 to 413 s each on 16 vCPUs (AMD EPYC, Intel Xeon)."]}